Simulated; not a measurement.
{"title": "Electromigration barriers: the Ir adatom on IrSi(001)", "crystal": {"formula": "IrSi", "structure": "MnP type", "space group": "Pnma (62)"}, "face": "An ideal cut, bare and relaxed, with no search for a reconstruction or segregation. It has Si outermost. Of this plane's 4 ideal cuts it's the lowest in r²SCAN, at the exact composition. Those cuts are all between whole layers. A face with only part of its top layer wasn't among them, and can be lower.", "method": "Plane-wave PAW DFT, in a periodic supercell at 0 K, from structures that a learned potential proposed.", "no_result": "The clean face's cell of 72 atoms has an unstable vibration in r²SCAN, of 2.2i THz, so at 0 K it would distort, and its defects' energies aren't given. That is with 0.25 eV of smearing and k-points up to 0.26 Å⁻¹ apart. A slight instability can be an error of those or of the functional, and warmth can steady a real one.", "run_times": ["r²SCAN relaxation of the crystal, and its stresses in each functional, in the DFT code (8 atoms): 102 s on 16 vCPUs (AMD EPYC).", "r²SCAN relaxation of the clean face in the DFT code (12 atoms): 19 s on 16 vCPUs (AMD EPYC).", "r²SCAN relaxation (72 atoms): 81 s on 16 vCPUs (Intel Xeon 6975P-C).", "r²SCAN single point, with a search for lower electronic states, in the DFT code (72 atoms): 89 s on one H100.", "PBEsol single point, with a search for lower electronic states, in the DFT code (72 atoms): 15 s on one H100.", "RPBE single point, with a search for lower electronic states, in the DFT code (72 atoms): 16 s on one H100.", "r²SCAN vibrations in the DFT code (72 atoms): 71 s on one H100."]}